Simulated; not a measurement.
{"series": "Wet etching by F⁻, with 3 further water molecules: SiF₃ bound to a substituted Si", "what_changes": "the group that leaves", "about": "These values are gathered from the members' own records, and the series may have further members that aren't given here. A pair of members is compared in the methods that have both. The methods disagree on it if two put it in opposite orders, each by more than any stated margin, and it's otherwise too close to tell if one is within that margin. Signs are counted likewise. A percentage is null where the mean size is within the margin. Agreement between methods doesn't show that they're right.", "quantities": [{"quantity": "the free-energy barrier at 25 °C, in kJ/mol, as the largest rise from the separate reactants, their complex or an intermediate", "methods_and_checks": ["Each cluster is a free molecule, whose name gives the bond that breaks after a dash, or as atoms 1 and 2 of its SMILES, and one step's rate isn't a film's etch rate. The functionals' values are def2-TZVPD single points by PySCF 2.15.1, in SMD water unless another continuum is named, on B3LYP-D4's structures, which a learned potential proposed, and with B3LYP-D4's vibrations. Any CCSD(T) is Psi4 1.11's DLPNO, with MP2's correction to the basis limit and ωB97M-V's solvation. The separate reactants are the cluster alone, and the etchant with its waters, each at 1 mol/L but for water, which is pure. Every method's barrier is along the path whose top is the lowest found by ωB97M-V, though it may start from a minimum beside that path, and every method's highest free energy is on that same path, which needn't be the lowest by the other methods. These calculations missed their check against measurements. ωB97M-V's barriers are 13 kJ/mol (17%) off on average for molecules in water, and order 49 of 53 clearly different pairs rightly, but its differences are about as far off as the measured ones are large. Against films' etch rates it's 27 kJ/mol (30%) off for Si, Ge and their compounds, and 44 (54%) too low for metals' oxides. It orders only 24 of 35 clear pairs of films rightly, and wrongly makes nitride faster than silica in dilute HF, and Ge slower than Si in H₂O₂."], "members": [{"member": "SiF₃–SiH₃", "note": "Associative.", "ωB97M-V": 74.4, "PBE0-D3(BJ)": 77.1, "r²SCAN-D4": 66.9, "LC-ωPBE-D3(BJ)": 91.4, "CCSD(T)": 82.0, "ωB97M-V in C-PCM": 72.2}, {"member": "SiF₃–SiH₂OH", "note": "Associative.", "ωB97M-V": 79.8, "PBE0-D3(BJ)": 90.9, "r²SCAN-D4": 87.1, "LC-ωPBE-D3(BJ)": 100.5, "CCSD(T)": 91.1, "ωB97M-V in C-PCM": 77.3}, {"member": "SiF₃–Si(OH)₃", "note": "Associative.", "ωB97M-V": 89.9, "PBE0-D3(BJ)": 107.8, "r²SCAN-D4": 105.9, "LC-ωPBE-D3(BJ)": 115.7, "ωB97M-V in C-PCM": 90.4}, {"member": "SiF₃–SiH₂F", "note": "Associative. Its record lists a doubt.", "ωB97M-V": 76.7, "PBE0-D3(BJ)": 79.2, "r²SCAN-D4": 71.1, "LC-ωPBE-D3(BJ)": 94.5, "CCSD(T)": 81.8, "ωB97M-V in C-PCM": 78.2}, {"member": "SiF₃–SiF₃", "note": "Associative.", "ωB97M-V": 42.9, "PBE0-D3(BJ)": 52.6, "r²SCAN-D4": 53.8, "LC-ωPBE-D3(BJ)": 64.1, "ωB97M-V in C-PCM": 46.2}, {"member": "SiF₃–SiH₂CH₃", "note": "Associative.", "ωB97M-V": 99.8, "PBE0-D3(BJ)": 98.0, "r²SCAN-D4": 84.9, "LC-ωPBE-D3(BJ)": 109.9, "CCSD(T)": 108.3, "ωB97M-V in C-PCM": 94.2}, {"member": "SiF₃–SiH₂BH₃⁻", "note": "Associative. Its record lists a doubt.", "ωB97M-V": 131.5, "PBE0-D3(BJ)": 130.3, "r²SCAN-D4": 107.7, "LC-ωPBE-D3(BJ)": 139.1, "CCSD(T)": 140.1, "ωB97M-V in C-PCM": 129.5}, {"member": "SiF₃–SiH₂PH₂", "note": "Associative.", "ωB97M-V": 67.5, "PBE0-D3(BJ)": 67.4, "r²SCAN-D4": 61.3, "LC-ωPBE-D3(BJ)": 84.9, "CCSD(T)": 73.1, "ωB97M-V in C-PCM": 67.3}], "agreement": {"margin": 4.0, "all methods": {"on_each_member's_sign": {"agree": 8, "disagree": 0}, "on_each_pair's_order": {"agree": 23, "disagree": 1, "too_close_to_tell": 4}}, "PBE0-D3(BJ) against ωB97M-V": {"on_each_member's_sign": {"agree": 8, "disagree": 0}, "on_each_pair's_order": {"agree": 25, "disagree": 1, "too_close_to_tell": 2}, "mean_difference": 5.1, "mean_absolute_difference_as_percent_of_the_mean_size": 7.1, "mean_absolute_difference_in_changes_between_members_as_percent_of_their_mean_size": 27.5}, "r²SCAN-D4 against ωB97M-V": {"on_each_member's_sign": {"agree": 8, "disagree": 0}, "on_each_pair's_order": {"agree": 23, "disagree": 1, "too_close_to_tell": 4}, "mean_difference": -2.98, "mean_absolute_difference_as_percent_of_the_mean_size": 13.9, "mean_absolute_difference_in_changes_between_members_as_percent_of_their_mean_size": 54.4}, "LC-ωPBE-D3(BJ) against ωB97M-V": {"on_each_member's_sign": {"agree": 8, "disagree": 0}, "on_each_pair's_order": {"agree": 25, "disagree": 1, "too_close_to_tell": 2}, "mean_difference": 17.2, "mean_absolute_difference_as_percent_of_the_mean_size": 20.8, "mean_absolute_difference_in_changes_between_members_as_percent_of_their_mean_size": 23.4}, "ωB97M-V in C-PCM against ωB97M-V": {"on_each_member's_sign": {"agree": 8, "disagree": 0}, "on_each_pair's_order": {"agree": 25, "disagree": 0, "too_close_to_tell": 3}, "mean_difference": -0.9, "mean_absolute_difference_as_percent_of_the_mean_size": 2.7, "mean_absolute_difference_in_changes_between_members_as_percent_of_their_mean_size": 11.1}, "CCSD(T) against ωB97M-V": {"on_each_member's_sign": {"agree": 6, "disagree": 0}, "on_each_pair's_order": {"agree": 13, "disagree": 0, "too_close_to_tell": 2}, "mean_difference": 7.78, "mean_absolute_difference_as_percent_of_the_mean_size": 8.8, "mean_absolute_difference_in_changes_between_members_as_percent_of_their_mean_size": 10.2}}}, {"quantity": "the path's highest free energy above the separate reactants at 25 °C, in kJ/mol", "methods_and_checks": ["Each cluster is a free molecule, whose name gives the bond that breaks after a dash, or as atoms 1 and 2 of its SMILES, and one step's rate isn't a film's etch rate. The functionals' values are def2-TZVPD single points by PySCF 2.15.1, in SMD water unless another continuum is named, on B3LYP-D4's structures, which a learned potential proposed, and with B3LYP-D4's vibrations. Any CCSD(T) is Psi4 1.11's DLPNO, with MP2's correction to the basis limit and ωB97M-V's solvation. The separate reactants are the cluster alone, and the etchant with its waters, each at 1 mol/L but for water, which is pure. Every method's barrier is along the path whose top is the lowest found by ωB97M-V, though it may start from a minimum beside that path, and every method's highest free energy is on that same path, which needn't be the lowest by the other methods. These calculations missed their check against measurements. ωB97M-V's barriers are 13 kJ/mol (17%) off on average for molecules in water, and order 49 of 53 clearly different pairs rightly, but its differences are about as far off as the measured ones are large. Against films' etch rates it's 27 kJ/mol (30%) off for Si, Ge and their compounds, and 44 (54%) too low for metals' oxides. It orders only 24 of 35 clear pairs of films rightly, and wrongly makes nitride faster than silica in dilute HF, and Ge slower than Si in H₂O₂."], "members": [{"member": "SiF₃–SiH₃", "ωB97M-V": 51.2, "PBE0-D3(BJ)": 59.4, "r²SCAN-D4": 43.9, "LC-ωPBE-D3(BJ)": 74.3, "CCSD(T)": 63.4, "ωB97M-V in C-PCM": 45.8}, {"member": "SiF₃–SiH₂OH", "ωB97M-V": 47.7, "PBE0-D3(BJ)": 63.0, "r²SCAN-D4": 52.3, "LC-ωPBE-D3(BJ)": 75.9, "CCSD(T)": 65.1, "ωB97M-V in C-PCM": 40.7}, {"member": "SiF₃–Si(OH)₃", "ωB97M-V": 52.8, "PBE0-D3(BJ)": 74.8, "r²SCAN-D4": 66.3, "LC-ωPBE-D3(BJ)": 87.0, "ωB97M-V in C-PCM": 48.0}, {"member": "SiF₃–SiH₂F", "ωB97M-V": 37.8, "PBE0-D3(BJ)": 49.9, "r²SCAN-D4": 35.0, "LC-ωPBE-D3(BJ)": 63.4, "CCSD(T)": 54.5, "ωB97M-V in C-PCM": 32.3}, {"member": "SiF₃–SiF₃", "ωB97M-V": 12.3, "PBE0-D3(BJ)": 23.5, "r²SCAN-D4": 12.9, "LC-ωPBE-D3(BJ)": 21.4, "ωB97M-V in C-PCM": 8.9}, {"member": "SiF₃–SiH₂CH₃", "ωB97M-V": 82.7, "PBE0-D3(BJ)": 87.2, "r²SCAN-D4": 67.8, "LC-ωPBE-D3(BJ)": 99.1, "CCSD(T)": 95.4, "ωB97M-V in C-PCM": 75.1}, {"member": "SiF₃–SiH₂BH₃⁻", "ωB97M-V": 131.5, "PBE0-D3(BJ)": 130.3, "r²SCAN-D4": 107.7, "LC-ωPBE-D3(BJ)": 139.1, "CCSD(T)": 140.1, "ωB97M-V in C-PCM": 129.5}, {"member": "SiF₃–SiH₂PH₂", "ωB97M-V": 44.0, "PBE0-D3(BJ)": 52.2, "r²SCAN-D4": 37.5, "LC-ωPBE-D3(BJ)": 67.9, "CCSD(T)": 54.4, "ωB97M-V in C-PCM": 40.5}], "agreement": {"margin": 4.0, "all methods": {"on_each_member's_sign": {"agree": 8, "disagree": 0}, "on_each_pair's_order": {"agree": 23, "disagree": 1, "too_close_to_tell": 4}}, "PBE0-D3(BJ) against ωB97M-V": {"on_each_member's_sign": {"agree": 8, "disagree": 0}, "on_each_pair's_order": {"agree": 24, "disagree": 0, "too_close_to_tell": 4}, "mean_difference": 10.0, "mean_absolute_difference_as_percent_of_the_mean_size": 18.0, "mean_absolute_difference_in_changes_between_members_as_percent_of_their_mean_size": 21.2}, "r²SCAN-D4 against ωB97M-V": {"on_each_member's_sign": {"agree": 8, "disagree": 0}, "on_each_pair's_order": {"agree": 23, "disagree": 0, "too_close_to_tell": 5}, "mean_difference": -4.58, "mean_absolute_difference_as_percent_of_the_mean_size": 16.1, "mean_absolute_difference_in_changes_between_members_as_percent_of_their_mean_size": 35.5}, "LC-ωPBE-D3(BJ) against ωB97M-V": {"on_each_member's_sign": {"agree": 8, "disagree": 0}, "on_each_pair's_order": {"agree": 25, "disagree": 0, "too_close_to_tell": 3}, "mean_difference": 21.0, "mean_absolute_difference_as_percent_of_the_mean_size": 36.5, "mean_absolute_difference_in_changes_between_members_as_percent_of_their_mean_size": 28.5}, "ωB97M-V in C-PCM against ωB97M-V": {"on_each_member's_sign": {"agree": 8, "disagree": 0}, "on_each_pair's_order": {"agree": 25, "disagree": 0, "too_close_to_tell": 3}, "mean_difference": -4.9, "mean_absolute_difference_as_percent_of_the_mean_size": 8.5, "mean_absolute_difference_in_changes_between_members_as_percent_of_their_mean_size": 5.9}, "CCSD(T) against ωB97M-V": {"on_each_member's_sign": {"agree": 6, "disagree": 0}, "on_each_pair's_order": {"agree": 12, "disagree": 0, "too_close_to_tell": 3}, "mean_difference": 13.0, "mean_absolute_difference_as_percent_of_the_mean_size": 19.8, "mean_absolute_difference_in_changes_between_members_as_percent_of_their_mean_size": 10.8}}}]}